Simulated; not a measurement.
{"material": "I-42d CdSiAs₂(110) on F-43m ErAuSn(110)", "family": "junctions of semiconductors and insulators", "design": {"substrate": "ErAuSn", "film": "CdSiAs2", "fit": 1}, "method": "One abrupt interface between two stoichiometric slabs in vacuum, at 0 K, with the film strained to the substrate. Indices are on the axes of each space group's standard setting. Each crystal was relaxed beforehand in r²SCAN+rVV10 in VASP. The learned potential PET-MAD ranked its faces and endings, and with D3 chose the arrangement, and but for magnetic metals and some other magnets set the film's thinning and inner displacements and each slab's far face, which DFT holds as they are. r²SCAN+rVV10 in our DFT code (PAW, 480 eV, dipole correction) relaxed up to 6 Å on each side of the interface, and the same atoms of each slab alone, for up to three pairs of endings. The values are those of the pair with the highest work of separation less the cost of its two cuts, which is the potential's less what the bare slabs gain in DFT. Band edges are those of the unstrained bulk crystals in HSE06, plus any spin–orbit shift from r²SCAN in VASP, lined up by the atoms' potentials in each slab's middle, and followed to the interface along any field there.", "check_against_measurements": {"summary": "The valence offsets were compared with published measurements on 103 pairs, whatever face was measured, and the conduction offsets on 40, many of them derived from measured gaps. They were 0.91 and 0.93 eV off (root mean square). Half of the valence offsets were within 0.38 eV, but 19 missed by over 1 eV, and the worst by 3.9 eV. Sorted afterwards, those with a face that is said to be made neutral by a partly filled plane, or with a warning of a field, did no better than predicting no change, and those with a gap of over 6 eV were about 1.2 eV off. The work and the dipole are unchecked. About a fifth of the library was added after this comparison: most of its magnets, ordered alloys and semimetals, every crystal of over 24 atoms, and those with Pr, Nd or a noble gas.", "properties": {"valence offset": {"bar": "missed, with a mean error in a change of 0.92 eV, against a bar of 0.35 and 1.76 for predicting no change", "least_change_taken_as_resolved": "0.95 eV"}, "conduction offset": {"bar": "missed, with a mean error in a change of 0.70 eV, against a bar of 0.35 and 1.42 for predicting no change", "least_change_taken_as_resolved": "0.95 eV"}}}, "known_limit": "Where our DFT code holds a lanthanide's 4f shell in the core, it uses pslibrary's PAW files with an added f projector. That projector was set by agreement with VASP, so a repeat in VASP isn't wholly independent. Our DFT code often warns that a k-mesh, which is shifted off Γ, lacks the crystal's symmetry. For 107 bulk crystals with that warning, the HSE06 gaps were within 0.1 eV of VASP's. Its effect on the slabs is untested.", "warnings": ["The 4f electrons of Er are held in the core, as for a trivalent atom, by pslibrary's PAW files with an added f projector that was set by agreement with VASP.", "Nothing tests how far the two crystals would react in time, or whether this interface could be grown. Other faces, endings or oxygen contents can give very different values."], "caution": "Some of these results are doubtful; see the notes after them.", "substrate": {"formula": "ErAuSn", "space_group": "F-43m", "lattice_lengths_A": [6.618, 6.618, 6.618], "face": "(110)", "cells_in_the_ending": 1, "outer_planes_before_relaxing": "ErAuSn, ErAuSn at 2.3 Å", "on_the_relaxed_bare_face": "each element's outermost atom lies at a depth of 0.0 Å for Sn, 0.2 Å for Er and 0.3 Å for Au", "hse06_gap_eV": 0.03, "r2scan_rvv10_gap_without_spin_orbit_coupling_eV": 0.1, "spin_orbit_coupling_included": true, "bare_ionisation_energy_eV": 3.93, "bare_electron_affinity_eV": 3.91}, "film": {"formula": "CdSiAs2", "space_group": "I-42d", "lattice_lengths_A": [5.9, 5.9, 10.918], "face": "(110)", "cells_in_the_ending": 1, "outer_planes_before_relaxing": "CdSiAs, As at 0.3 Å, CdSiAs at 2.2 Å, As at 2.4 Å", "on_the_relaxed_bare_face": "each element's outermost atom lies at a depth of 0.0 Å for As, 0.9 Å for Cd and 1.0 Å for Si", "note": "The lattice lengths are the unstrained crystal's, and the bare levels the strained film's.", "hse06_gap_eV": 1.45, "r2scan_rvv10_gap_without_spin_orbit_coupling_eV": 1.13, "spin_orbit_coupling_included": true, "bare_ionisation_energy_eV": 5.35, "bare_electron_affinity_eV": 3.89}, "fit": "2 cells of CdSiAs₂(110) on 3 of ErAuSn(110), with [1-10] along [1-1-2], in 92.9 Å² and 178 atoms; the film is strained by +5.0% and −2.9% in the plane and −1.3% along its normal", "values": {"valence_offset_eV": -0.87, "conduction_offset_eV": 0.56, "work_of_separation_J_per_m2": 1.54, "shortest_distance_across_A": 2.56, "interface_dipole_eV": 0.55, "alignment": "straddling (type I), with the lower conduction edge in ErAuSn and the higher valence edge in ErAuSn"}, "standard_errors": {}, "definitions": {"valence_offset_eV": "The film's valence edge less the substrate's.", "conduction_offset_eV": "The film's conduction edge less the substrate's.", "work_of_separation_J_per_m2": "The energy to part the interface into two relaxed slabs, with the film still strained.", "shortest_distance_across_A": "The shortest distance between an atom of the substrate and one of the film.", "interface_dipole_eV": "How far joining raises the film's levels against the substrate's, from where a common vacuum level puts them."}, "search": ["the learned potential PET-MAD, with D3's dispersion, relaxed 32 placings, and has a work of separation of 1.51 J/m² for this one", "ErAuSn ends, before relaxing and in one cell of its face, in ErAuSn, ErAuSn at 2.3 Å", "CdSiAs₂ ends, before relaxing and in one cell of its face, in CdSiAs, As at 0.3 Å, CdSiAs at 2.2 Å, As at 2.4 Å", "the potential has no spin, and was given Y in place of Er"], "other_endings": [], "bonding": "shortest distance across 2.56 Å (Si–Au, the film's atom first); contacts within 1.17 times their covalent radii and 0.7 Å of both atoms' shortest: Si–Au 2.2 per nm² at 2.56–2.60 Å, As–Au 1.1 per nm² at 2.72 Å, Si–Er 2.2 per nm² at 2.77–2.90 Å, As–Sn 1.1 per nm² at 2.79 Å, Cd–Sn 2.2 per nm² at 2.81–2.93 Å, As–Er 4.3 per nm² at 2.86–3.06 Å, Cd–Er 1.1 per nm² at 3.49 Å", "structure": {"cell_A": [[4.679, 6.618, 0.0], [-9.359, 6.618, 0.0], [0.0, 0.0, 60.48]], "symbols": "Er Au Sn Er Au Sn Er Au Sn Er Au Sn Er Au Sn Er Au Sn Er Au Sn Er Au Sn Er Au Sn Er Au Sn Er Au Sn Er Au Sn Er Au Sn Er Au Sn Er Au Sn Er Au Sn Er Au Sn Er Au Sn Er Au Sn Er Au Sn Er Au Sn Er Au Sn Er Au Sn Er Au Sn Er Au Sn Er Au Sn Er Au Sn Er Au Sn Er Au Sn Er Au Sn As Cd Si As As Cd Si As As Cd Si As As Cd Si As As Cd Si As As Cd Si As As Cd Si As As Cd Si As As Cd Si As As Cd Si As As Cd Si As As Cd Si As As Cd Si As As Cd Si As As Cd Si As As Cd Si As As Cd Si As As Cd Si As As Cd Si As As Cd Si As As Cd Si As As Cd Si As", "substrate_atoms": 90, "positions_from_the_learned_potential_A": [[-2.34, 9.95, 8.07], [-4.68, 8.14, 8.05], [-2.34, 6.57, 7.86], [-4.68, 6.65, 10.4], [-7.02, 4.99, 10.43], [-4.68, 9.95, 10.41], [-2.34, 9.93, 12.8], [-4.68, 8.27, 12.8], [-2.34, 6.62, 12.8], [-4.68, 6.62, 15.14], [-7.02, 4.96, 15.14], [-4.68, 9.93, 15.14], [-2.34, 9.93, 17.48], [-4.68, 8.27, 17.48], [-2.34, 6.62, 17.48], [-4.68, 6.62, 19.82], [-7.02, 4.96, 19.82], [-4.68, 9.93, 19.82], [-2.34, 9.93, 22.16], [-4.68, 8.27, 22.16], [-2.34, 6.62, 22.16], [-4.68, 6.62, 24.5], [-2.34, 11.58, 24.5], [-4.68, 9.93, 24.5], [-2.34, 9.91, 26.84], [-4.73, 8.27, 26.88], [-2.41, 6.64, 26.87], [-4.77, 6.83, 29.44], [-6.87, 4.87, 29.28], [-4.63, 10.11, 29.06], [2.34, 3.33, 8.07], [-0.0, 1.53, 8.05], [-7.02, 6.57, 7.86], [0.0, 0.03, 10.4], [2.34, 4.99, 10.43], [-0.0, 3.33, 10.41], [2.34, 3.31, 12.8], [0.0, 1.65, 12.8], [-7.02, 6.62, 12.8], [0.0, 0.0, 15.14], [2.34, 4.96, 15.14], [0.0, 3.31, 15.14], [2.34, 3.31, 17.48], [0.0, 1.65, 17.48], [-7.02, 6.62, 17.48], [0.0, 0.0, 19.82], [2.34, 4.96, 19.82], [0.0, 3.31, 19.82], [2.34, 3.31, 22.16], [0.0, 1.65, 22.16], [-7.02, 6.62, 22.16], [0.0, 0.0, 24.5], [2.34, 4.96, 24.5], [0.0, 3.31, 24.5], [2.32, 3.39, 26.94], [0.03, 1.6, 26.88], [-7.0, 6.59, 26.93], [-9.23, 6.75, 29.46], [2.26, 5.02, 29.43], [-0.03, 3.33, 29.14], [-2.34, 3.33, 8.07], [-0.0, 8.14, 8.05], [2.34, 6.57, 7.86], [0.0, 6.65, 10.4], [-2.34, 4.99, 10.43], [-4.68, 3.33, 10.41], [-2.34, 3.31, 12.8], [0.0, 8.27, 12.8], [2.34, 6.62, 12.8], [0.0, 6.62, 15.14], [-2.34, 4.96, 15.14], [-4.68, 3.31, 15.14], [-2.34, 3.31, 17.48], [0.0, 8.27, 17.48], [2.34, 6.62, 17.48], [0.0, 6.62, 19.82], [-2.34, 4.96, 19.82], [-4.68, 3.31, 19.82], [-2.34, 3.31, 22.16], [0.0, 8.27, 22.16], [2.34, 6.62, 22.16], [0.0, 6.62, 24.5], [-2.34, 4.96, 24.5], [-4.68, 3.31, 24.5], [-2.3, 3.31, 26.84], [0.02, 8.28, 26.82], [2.38, 6.62, 26.93], [-0.11, 6.64, 29.14], [-2.46, 4.97, 29.19], [-4.63, 3.31, 29.2], [0.59, 8.64, 52.62], [0.3, 6.23, 51.69], [-2.24, 2.82, 51.65], [-2.08, 5.12, 52.11], [-2.96, 8.43, 50.27], [-0.44, 9.26, 50.19], [4.1, 6.05, 50.1], [1.87, 5.26, 49.85], [-1.67, 5.34, 48.18], [-1.69, 2.72, 48.0], [0.6, 6.0, 47.99], [0.54, 8.37, 47.87], [1.7, 5.05, 46.12], [-2.88, 6.0, 45.96], [1.79, 2.69, 45.96], [-2.8, 8.62, 45.79], [0.71, 8.62, 44.06], [0.63, 6.0, 43.9], [-1.72, 2.69, 43.9], [-1.82, 5.05, 43.73], [-2.98, 8.36, 42.0], [1.8, 2.69, 41.84], [-2.88, 6.0, 41.84], [1.88, 5.31, 41.68], [-1.63, 5.31, 39.94], [-1.71, 2.69, 39.78], [0.62, 6.0, 39.78], [0.52, 8.36, 39.62], [1.7, 5.05, 37.88], [-2.88, 6.0, 37.72], [1.79, 2.69, 37.72], [-2.8, 8.62, 37.56], [0.69, 8.6, 35.82], [0.49, 6.0, 35.75], [-1.73, 2.72, 35.67], [-1.92, 5.07, 35.45], [-2.98, 8.38, 33.74], [-0.49, 9.27, 33.56], [-2.9, 6.02, 33.47], [1.85, 5.24, 33.64], [-1.46, 5.35, 31.65], [-1.41, 2.61, 31.48], [1.06, 5.97, 31.56], [0.76, 8.4, 31.42], [-6.43, 8.64, 52.62], [-6.72, 6.23, 51.69], [-4.58, 9.43, 51.65], [-4.42, 11.74, 52.11], [-0.62, 1.81, 50.27], [-7.46, 9.26, 50.19], [-2.92, 6.05, 50.1], [-5.15, 5.26, 49.85], [-4.01, 11.96, 48.18], [-4.03, 9.34, 48.0], [-6.42, 6.0, 47.99], [-6.48, 8.37, 47.87], [-5.32, 5.05, 46.12], [4.14, 6.0, 45.96], [-0.54, 9.31, 45.96], [-0.46, 2.0, 45.79], [-6.31, 8.62, 44.06], [-6.39, 6.0, 43.9], [-4.06, 9.31, 43.9], [-4.16, 11.67, 43.73], [-0.64, 1.74, 42.0], [-0.54, 9.31, 41.84], [4.13, 6.0, 41.84], [-5.14, 5.31, 41.68], [-3.97, 11.92, 39.94], [-4.05, 9.31, 39.78], [-6.4, 6.0, 39.78], [-6.5, 8.36, 39.62], [-5.32, 5.05, 37.88], [4.14, 6.0, 37.72], [-0.54, 9.31, 37.72], [-0.46, 2.0, 37.56], [-6.28, 8.59, 35.81], [-6.26, 5.96, 35.58], [-4.05, 9.31, 35.68], [-4.06, 11.67, 35.61], [-0.58, 1.77, 33.84], [-7.42, 9.22, 33.5], [4.05, 6.04, 33.88], [-5.15, 5.24, 33.28], [-4.33, 11.89, 31.95], [-4.4, 9.23, 31.74], [-6.76, 5.87, 31.57], [-6.87, 8.15, 31.12]], "relaxed_positions_A": [[-2.34, 9.95, 8.07], [-4.68, 8.14, 8.05], [-2.34, 6.57, 7.86], [-4.68, 6.65, 10.4], [-7.02, 4.99, 10.43], [-4.68, 9.95, 10.41], [-2.34, 9.93, 12.8], [-4.68, 8.27, 12.8], [-2.34, 6.62, 12.8], [-4.68, 6.62, 15.14], [-7.02, 4.96, 15.14], [-4.68, 9.93, 15.14], [-2.34, 9.93, 17.48], [-4.68, 8.27, 17.48], [-2.34, 6.62, 17.48], [-4.68, 6.62, 19.82], [-7.02, 4.96, 19.82], [-4.68, 9.93, 19.82], [-2.34, 9.93, 22.16], [-4.68, 8.27, 22.16], [-2.34, 6.62, 22.16], [-4.68, 6.62, 24.5], [-2.34, 11.58, 24.5], [-4.68, 9.93, 24.5], [-2.35, 9.89, 26.84], [-4.74, 8.28, 26.85], [-2.39, 6.65, 26.82], [-4.75, 6.71, 29.25], [-6.92, 4.87, 29.2], [-4.79, 10.1, 29.05], [2.34, 3.33, 8.07], [-0.0, 1.53, 8.05], [-7.02, 6.57, 7.86], [0.0, 0.03, 10.4], [2.34, 4.99, 10.43], [-0.0, 3.33, 10.41], [2.34, 3.31, 12.8], [0.0, 1.65, 12.8], [-7.02, 6.62, 12.8], [0.0, 0.0, 15.14], [2.34, 4.96, 15.14], [0.0, 3.31, 15.14], [2.34, 3.31, 17.48], [0.0, 1.65, 17.48], [-7.02, 6.62, 17.48], [0.0, 0.0, 19.82], [2.34, 4.96, 19.82], [0.0, 3.31, 19.82], [2.34, 3.31, 22.16], [0.0, 1.65, 22.16], [-7.02, 6.62, 22.16], [0.0, 0.0, 24.5], [2.34, 4.96, 24.5], [0.0, 3.31, 24.5], [2.28, 3.34, 26.87], [0.0, 1.61, 26.82], [-7.04, 6.58, 26.86], [-9.35, 6.76, 29.34], [2.22, 5.09, 29.26], [-0.04, 3.34, 29.05], [-2.34, 3.33, 8.07], [-0.0, 8.14, 8.05], [2.34, 6.57, 7.86], [0.0, 6.65, 10.4], [-2.34, 4.99, 10.43], [-4.68, 3.33, 10.41], [-2.34, 3.31, 12.8], [0.0, 8.27, 12.8], [2.34, 6.62, 12.8], [0.0, 6.62, 15.14], [-2.34, 4.96, 15.14], [-4.68, 3.31, 15.14], [-2.34, 3.31, 17.48], [0.0, 8.27, 17.48], [2.34, 6.62, 17.48], [0.0, 6.62, 19.82], [-2.34, 4.96, 19.82], [-4.68, 3.31, 19.82], [-2.34, 3.31, 22.16], [0.0, 8.27, 22.16], [2.34, 6.62, 22.16], [0.0, 6.62, 24.5], [-2.34, 4.96, 24.5], [-4.68, 3.31, 24.5], [-2.32, 3.3, 26.8], [0.0, 8.29, 26.79], [2.33, 6.62, 26.86], [-0.12, 6.69, 29.11], [-2.42, 5.01, 29.08], [-4.61, 3.35, 29.12], [0.75, 8.75, 52.57], [0.47, 6.34, 51.64], [-2.07, 2.92, 51.61], [-1.91, 5.23, 52.06], [-2.8, 8.54, 50.23], [-0.27, 9.37, 50.14], [4.26, 6.16, 50.06], [2.03, 5.37, 49.81], [-1.5, 5.45, 48.14], [-1.53, 2.83, 47.96], [0.77, 6.11, 47.95], [0.7, 8.48, 47.82], [1.86, 5.16, 46.08], [-2.72, 6.11, 45.91], [1.96, 2.8, 45.91], [-2.64, 8.73, 45.75], [0.87, 8.73, 44.02], [0.79, 6.11, 43.86], [-1.55, 2.8, 43.85], [-1.65, 5.16, 43.69], [-2.82, 8.47, 41.96], [1.96, 2.8, 41.79], [-2.72, 6.11, 41.79], [2.04, 5.42, 41.63], [-1.47, 5.42, 39.9], [-1.55, 2.8, 39.74], [0.79, 6.11, 39.73], [0.69, 8.47, 39.57], [1.86, 5.16, 37.84], [-2.72, 6.11, 37.67], [1.96, 2.8, 37.67], [-2.64, 8.73, 37.51], [0.87, 8.73, 35.77], [0.67, 6.12, 35.69], [-1.55, 2.86, 35.63], [-1.75, 5.2, 35.4], [-2.79, 8.45, 33.72], [-0.31, 9.34, 33.49], [-2.74, 6.08, 33.4], [2.03, 5.37, 33.55], [-1.36, 5.33, 31.56], [-1.35, 2.59, 31.42], [1.23, 6.0, 31.44], [0.81, 8.42, 31.31], [-6.26, 8.75, 52.57], [-6.55, 6.34, 51.64], [-4.41, 9.54, 51.61], [-4.25, 11.84, 52.06], [-0.46, 1.92, 50.23], [-7.29, 9.37, 50.14], [-2.76, 6.16, 50.06], [-4.99, 5.37, 49.81], [-3.84, 12.07, 48.14], [-3.87, 9.45, 47.96], [-6.25, 6.11, 47.95], [-6.32, 8.48, 47.82], [-5.16, 5.16, 46.08], [4.3, 6.11, 45.91], [-0.38, 9.42, 45.91], [-0.3, 2.11, 45.75], [-6.15, 8.73, 44.02], [-6.23, 6.11, 43.86], [-3.89, 9.42, 43.85], [-3.99, 11.78, 43.69], [-0.48, 1.85, 41.96], [-0.38, 9.42, 41.79], [4.3, 6.11, 41.79], [-4.98, 5.42, 41.63], [-3.81, 12.03, 39.9], [-3.89, 9.42, 39.74], [-6.23, 6.11, 39.73], [-6.33, 8.47, 39.57], [-5.16, 5.16, 37.84], [4.3, 6.11, 37.67], [-0.38, 9.42, 37.67], [-0.3, 2.11, 37.51], [-6.14, 8.71, 35.75], [-6.13, 6.08, 35.55], [-3.89, 9.4, 35.63], [-3.91, 11.76, 35.56], [-0.42, 1.9, 33.8], [-7.25, 9.34, 33.4], [4.23, 6.18, 33.83], [-4.99, 5.33, 33.28], [-4.06, 12.19, 31.87], [-4.23, 9.52, 31.86], [-6.45, 6.0, 31.49], [-6.56, 8.37, 30.95]], "largest_force_eV_per_A": 0.031}, "notes_on_the_results": {"warnings": ["r²SCAN all but closes ErAuSn's gap, so its edges are less sure.", "The joined cell has next to no gap in r²SCAN, so the offsets depend on how the states there are filled."]}, "run_times": ["structure search with the learned potential PET-MAD and D3 (178 atoms): 212 s on 16 vCPUs (Intel Xeon).", "r²SCAN+rVV10 potentials and edges of a bulk crystal in our DFT code, 2 runs (3 to 8 atoms): 9 to 11 s each on 16 vCPUs (AMD EPYC, Intel Xeon).", "HSE06 band edges of a bulk crystal in our DFT code (3 atoms): 78 s on 16 vCPUs (Intel Xeon).", "HSE06 band edges of a bulk crystal in our DFT code (8 atoms): 12 s on 16 vCPUs (AMD EPYC).", "r²SCAN+rVV10 relaxation of a slab in our DFT code, 3 runs (88 to 178 atoms): 150 to 1,781 s each on 16 vCPUs (Intel Xeon).", "r²SCAN+rVV10 single point of a slab in our DFT code, 3 runs (88 to 178 atoms): 110 to 403 s each on 16 vCPUs (Intel Xeon)."]}